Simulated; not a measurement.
{"series": "Reactions of WOCl4 in the gas: addition at W–O", "what_changes": "the other molecule", "about": "These values are gathered from the members' own records, and the series may have further members that aren't given here. A pair of members is compared in the methods that have both. The methods disagree on it if two put it in opposite orders, each by more than any stated margin, and it's otherwise too close to tell if one is within that margin. Signs are counted likewise. A percentage is null where the mean size is within the margin. Agreement between methods doesn't show that they're right.", "quantities": [{"quantity": "the reaction's enthalpy at 298 K, in kJ/mol", "methods_and_checks": ["Single points in def2-TZVPD in PySCF, on ωB97X-D3(BJ) structures (or in a few cases ωB97X-V's) that the learned potential OrbMol-v2 proposed, with harmonic thermal terms. Each is one reaction of free molecules in the gas, which was listed by rule, and the pair may react faster in another way. Against measurements on small molecules, ωB97M-V missed three of our five marks. Its reaction enthalpies are off by 7 kJ/mol on average (8%) in 27 cases with no transition metal, which passed, and by 20 (24%) in 14 with one, which missed. Its 16 rates of abstraction are off threefold on average, which passed. Its 12 other rates are off twentyfold, and their changes between like cases by 106%, which missed. The worst are its only two of transition metals: Ti(NMe2)4 with NH3 is ten million times too slow, for no known reason, and Fe(CO)4 with H2, which changes spin, 20,000 times too fast. Its 20 activation energies are off by 7 kJ/mol (42%), which missed. In that order CCSD(T), which lacks that Ti case, is off by 6%, 16%, elevenfold, eightfold and 21%. Four more cases have no calculated rate. Nearly all the rates are of silanes and germanes, and none is of Mo, W, Ru, Rh or Ir, nor of an exchange between centres, a silylation, an addition to an oxo or a transfer of O."], "members": [{"member": "WOCl4 + BCl3 → W(BCl2O)Cl5", "note": "Its own record has doubts.", "ωB97M-V": -9.7, "PW6B95-D3(BJ)": -31.2, "PBE0-D3(BJ)": -27.6, "r²SCAN-D4": -36.2}, {"member": "WOCl4 + BH3 → WH(BH2O)Cl4", "note": "Its own record has doubts.", "ωB97M-V": -28.4, "PW6B95-D3(BJ)": -35.7, "PBE0-D3(BJ)": -35.5, "r²SCAN-D4": -31.0}, {"member": "WOCl4 + CH3OH → W(CH3O)(OH)Cl4", "note": "Its own record has doubts.", "ωB97M-V": -30.1, "PW6B95-D3(BJ)": -37.0, "PBE0-D3(BJ)": -37.6, "r²SCAN-D4": -50.9}, {"member": "WOCl4 + H2 → WH(OH)Cl4", "note": "Its own record has doubts.", "ωB97M-V": 80.9, "PW6B95-D3(BJ)": 82.5, "PBE0-D3(BJ)": 73.8, "r²SCAN-D4": 87.5}, {"member": "WOCl4 + H2O → W(OH)2Cl4", "note": "Its own record has doubts.", "ωB97M-V": 10.8, "PW6B95-D3(BJ)": 6.7, "PBE0-D3(BJ)": 5.2, "r²SCAN-D4": -7.8}, {"member": "WOCl4 + H2S → W(OH)(SH)Cl4", "note": "Its own record has doubts.", "ωB97M-V": 59.8, "PW6B95-D3(BJ)": 42.2, "PBE0-D3(BJ)": 39.1, "r²SCAN-D4": 39.2}, {"member": "WOCl4 + HBr → W(OH)BrCl4", "note": "Its own record has doubts.", "ωB97M-V": 42.4, "PW6B95-D3(BJ)": 24.3, "PBE0-D3(BJ)": 22.7, "r²SCAN-D4": 19.0}, {"member": "WOCl4 + HCOOH → W(HCOO)(OH)Cl4", "note": "Its own record has doubts.", "ωB97M-V": 38.3, "PW6B95-D3(BJ)": 30.0, "PBE0-D3(BJ)": 30.2, "r²SCAN-D4": 17.2}, {"member": "WOCl4 + HCl → W(OH)Cl5", "note": "Its own record has doubts.", "ωB97M-V": 41.5, "PW6B95-D3(BJ)": 26.0, "PBE0-D3(BJ)": 24.4, "r²SCAN-D4": 17.2}, {"member": "WOCl4 + HF → W(OH)Cl4F", "note": "Its own record has doubts.", "ωB97M-V": 0.6, "PW6B95-D3(BJ)": -4.3, "PBE0-D3(BJ)": -3.5, "r²SCAN-D4": -23.6}, {"member": "WOCl4 + HI → W(OH)Cl4I", "note": "Its own record has doubts.", "ωB97M-V": 52.8, "PW6B95-D3(BJ)": 30.1, "PBE0-D3(BJ)": 28.5, "r²SCAN-D4": 29.2}, {"member": "WOCl4 + N2H4 → W(NH2NH)(OH)Cl4", "note": "Its own record has doubts.", "ωB97M-V": -35.3, "PW6B95-D3(BJ)": -37.2, "PBE0-D3(BJ)": -38.4, "r²SCAN-D4": -42.4}, {"member": "WOCl4 + NH3 → W(NH2)(OH)Cl4", "note": "Its own record has doubts.", "ωB97M-V": 35.7, "PW6B95-D3(BJ)": 30.4, "PBE0-D3(BJ)": 28.0, "r²SCAN-D4": 24.7}, {"member": "WOCl4 + SiH2Cl2 → W(SiH2ClO)Cl5", "note": "Its own record has doubts.", "ωB97M-V": 11.0, "PW6B95-D3(BJ)": -8.1, "PBE0-D3(BJ)": -3.4, "r²SCAN-D4": -11.8}, {"member": "WOCl4 + SiH3N(CH3)2 → W(N(CH3)2)(SiH3O)Cl4", "ωB97M-V": -64.9, "PW6B95-D3(BJ)": -76.3, "PBE0-D3(BJ)": -70.5, "r²SCAN-D4": -79.3}, {"member": "WOCl4 + SiH4 → W(SiH3)(OH)Cl4", "note": "Its own record has doubts.", "ωB97M-V": 61.8, "PW6B95-D3(BJ)": 58.5, "PBE0-D3(BJ)": 54.9, "r²SCAN-D4": 77.0}, {"member": "WOCl4 + SiH4 → WH(SiH3O)Cl4", "note": "Its own record has doubts.", "ωB97M-V": 5.2, "PW6B95-D3(BJ)": 3.2, "PBE0-D3(BJ)": 4.6, "r²SCAN-D4": 9.9}], "agreement": {"margin": 4.0, "all methods": {"on_each_member's_sign": {"agree": 13, "disagree": 2, "too_close_to_tell": 2}, "on_each_pair's_order": {"agree": 119, "disagree": 7, "too_close_to_tell": 10}}, "PW6B95-D3(BJ) against ωB97M-V": {"on_each_member's_sign": {"agree": 14, "disagree": 1, "too_close_to_tell": 2}, "on_each_pair's_order": {"agree": 120, "disagree": 4, "too_close_to_tell": 12}, "mean_difference": -9.9, "mean_absolute_difference_as_percent_of_the_mean_size": 28.2, "mean_absolute_difference_in_changes_between_members_as_percent_of_their_mean_size": 18.9}, "PBE0-D3(BJ) against ωB97M-V": {"on_each_member's_sign": {"agree": 15, "disagree": 0, "too_close_to_tell": 2}, "on_each_pair's_order": {"agree": 120, "disagree": 3, "too_close_to_tell": 13}, "mean_difference": -10.4, "mean_absolute_difference_as_percent_of_the_mean_size": 29.1, "mean_absolute_difference_in_changes_between_members_as_percent_of_their_mean_size": 16.8}, "r²SCAN-D4 against ωB97M-V": {"on_each_member's_sign": {"agree": 14, "disagree": 2, "too_close_to_tell": 1}, "on_each_pair's_order": {"agree": 123, "disagree": 6, "too_close_to_tell": 7}, "mean_difference": -13.8, "mean_absolute_difference_as_percent_of_the_mean_size": 47.2, "mean_absolute_difference_in_changes_between_members_as_percent_of_their_mean_size": 29.4}}}, {"quantity": "the enthalpy of the fastest path's highest saddle over the free reactants at 298 K, in kJ/mol", "methods_and_checks": ["Single points in def2-TZVPD in PySCF, on ωB97X-D3(BJ) structures (or in a few cases ωB97X-V's) that the learned potential OrbMol-v2 proposed, with harmonic thermal terms. Each is one reaction of free molecules in the gas, which was listed by rule, and the pair may react faster in another way. Against measurements on small molecules, ωB97M-V missed three of our five marks. Its reaction enthalpies are off by 7 kJ/mol on average (8%) in 27 cases with no transition metal, which passed, and by 20 (24%) in 14 with one, which missed. Its 16 rates of abstraction are off threefold on average, which passed. Its 12 other rates are off twentyfold, and their changes between like cases by 106%, which missed. The worst are its only two of transition metals: Ti(NMe2)4 with NH3 is ten million times too slow, for no known reason, and Fe(CO)4 with H2, which changes spin, 20,000 times too fast. Its 20 activation energies are off by 7 kJ/mol (42%), which missed. In that order CCSD(T), which lacks that Ti case, is off by 6%, 16%, elevenfold, eightfold and 21%. Four more cases have no calculated rate. Nearly all the rates are of silanes and germanes, and none is of Mo, W, Ru, Rh or Ir, nor of an exchange between centres, a silylation, an addition to an oxo or a transfer of O."], "members": [{"member": "WOCl4 + BCl3 → W(BCl2O)Cl5", "note": "Its own record has doubts.", "ωB97M-V": 48.8, "PW6B95-D3(BJ)": 44.1, "PBE0-D3(BJ)": 46.5, "r²SCAN-D4": 45.7}, {"member": "WOCl4 + BH3 → WH(BH2O)Cl4", "note": "Its own record has doubts.", "ωB97M-V": 6.4, "PW6B95-D3(BJ)": -3.0, "PBE0-D3(BJ)": -5.0, "r²SCAN-D4": -7.9}, {"member": "WOCl4 + CH3OH → W(CH3O)(OH)Cl4", "note": "Its own record has doubts.", "ωB97M-V": 65.7, "PW6B95-D3(BJ)": 59.7, "PBE0-D3(BJ)": 55.2, "r²SCAN-D4": 40.3}, {"member": "WOCl4 + H2 → WH(OH)Cl4", "note": "Its own record has doubts.", "ωB97M-V": 201.0, "PW6B95-D3(BJ)": 196.3, "PBE0-D3(BJ)": 183.9, "r²SCAN-D4": 183.4}, {"member": "WOCl4 + H2O → W(OH)2Cl4", "note": "Its own record has doubts.", "ωB97M-V": 89.6, "PW6B95-D3(BJ)": 85.1, "PBE0-D3(BJ)": 79.6, "r²SCAN-D4": 66.6}, {"member": "WOCl4 + H2S → W(OH)(SH)Cl4", "note": "Its own record has doubts.", "ωB97M-V": 115.5, "PW6B95-D3(BJ)": 101.2, "PBE0-D3(BJ)": 90.8, "r²SCAN-D4": 86.8}, {"member": "WOCl4 + HBr → W(OH)BrCl4", "note": "Its own record has doubts.", "ωB97M-V": 95.0, "PW6B95-D3(BJ)": 80.8, "PBE0-D3(BJ)": 73.6, "r²SCAN-D4": 67.0}, {"member": "WOCl4 + HCOOH → W(HCOO)(OH)Cl4", "note": "Its own record has doubts.", "ωB97M-V": 51.7, "PW6B95-D3(BJ)": 43.3, "PBE0-D3(BJ)": 44.2, "r²SCAN-D4": 30.1}, {"member": "WOCl4 + HCl → W(OH)Cl5", "note": "Its own record has doubts.", "ωB97M-V": 94.7, "PW6B95-D3(BJ)": 83.0, "PBE0-D3(BJ)": 75.5, "r²SCAN-D4": 66.3}, {"member": "WOCl4 + HF → W(OH)Cl4F", "note": "Its own record has doubts.", "ωB97M-V": 79.0, "PW6B95-D3(BJ)": 74.2, "PBE0-D3(BJ)": 71.1, "r²SCAN-D4": 52.1}, {"member": "WOCl4 + HI → W(OH)Cl4I", "note": "Its own record has doubts.", "ωB97M-V": 107.3, "PW6B95-D3(BJ)": 88.5, "PBE0-D3(BJ)": 81.9, "r²SCAN-D4": 78.5}, {"member": "WOCl4 + N2H4 → W(NH2NH)(OH)Cl4", "note": "Its own record has doubts.", "ωB97M-V": 38.5, "PW6B95-D3(BJ)": 36.0, "PBE0-D3(BJ)": 30.4, "r²SCAN-D4": 25.3}, {"member": "WOCl4 + NH3 → W(NH2)(OH)Cl4", "note": "Its own record has doubts.", "ωB97M-V": 123.8, "PW6B95-D3(BJ)": 119.8, "PBE0-D3(BJ)": 112.3, "r²SCAN-D4": 107.1}, {"member": "WOCl4 + SiH2Cl2 → W(SiH2ClO)Cl5", "note": "Its own record has doubts.", "ωB97M-V": 92.2, "PW6B95-D3(BJ)": 74.5, "PBE0-D3(BJ)": 78.4, "r²SCAN-D4": 75.2}, {"member": "WOCl4 + SiH4 → W(SiH3)(OH)Cl4", "note": "Its own record has doubts.", "ωB97M-V": 203.2, "PW6B95-D3(BJ)": 192.5, "PBE0-D3(BJ)": 182.3, "r²SCAN-D4": 188.3}, {"member": "WOCl4 + SiH4 → WH(SiH3O)Cl4", "note": "Its own record has doubts.", "ωB97M-V": 102.1, "PW6B95-D3(BJ)": 90.8, "PBE0-D3(BJ)": 91.2, "r²SCAN-D4": 90.9}], "agreement": {"margin": 4.0, "all methods": {"on_each_member's_sign": {"agree": 15, "disagree": 1}, "on_each_pair's_order": {"agree": 105, "disagree": 8, "too_close_to_tell": 7}}, "PW6B95-D3(BJ) against ωB97M-V": {"on_each_member's_sign": {"agree": 15, "disagree": 0, "too_close_to_tell": 1}, "on_each_pair's_order": {"agree": 109, "disagree": 1, "too_close_to_tell": 10}, "mean_difference": -9.23, "mean_absolute_difference_as_percent_of_the_mean_size": 9.8, "mean_absolute_difference_in_changes_between_members_as_percent_of_their_mean_size": 10.3}, "PBE0-D3(BJ) against ωB97M-V": {"on_each_member's_sign": {"agree": 15, "disagree": 1}, "on_each_pair's_order": {"agree": 107, "disagree": 3, "too_close_to_tell": 10}, "mean_difference": -13.9, "mean_absolute_difference_as_percent_of_the_mean_size": 14.7, "mean_absolute_difference_in_changes_between_members_as_percent_of_their_mean_size": 13.6}, "r²SCAN-D4 against ωB97M-V": {"on_each_member's_sign": {"agree": 15, "disagree": 1}, "on_each_pair's_order": {"agree": 108, "disagree": 3, "too_close_to_tell": 9}, "mean_difference": -19.9, "mean_absolute_difference_as_percent_of_the_mean_size": 21.0, "mean_absolute_difference_in_changes_between_members_as_percent_of_their_mean_size": 15.3}}}]}